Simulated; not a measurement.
{"material": "amorphous Si₈₅Al₁₅ oxide", "family": "silicate, aluminate and oxynitride glasses", "design": {"Al": 15, "Mg": 0, "Sr": 0, "La": 0, "Y": 0, "Sc": 0, "Ta": 0, "Ti": 0, "nitrogen": 0}, "nominal_atomic_percent": {"Si": 29.06, "Al": 5.13, "O": 65.81}, "method": "One small cell of this glass, which a learned potential quenched from the melt. r²SCAN in the DFT code relaxed the atoms without spin, in a cell whose volume the potential had set, and HSE06 was run on the result. A gap lies between a cell's highest filled and lowest empty levels at Γ, so tail and defect states count. The formation energy is from the elements' crystals and O₂ and N₂ molecules, with no correction. The quench is many orders of magnitude faster than any real melt's, and the glass has no hydrogen or pores, so a deposited film may be denser or lighter. This composition may crystallise or unmix when it is really melted.", "check_against_measurements": "None of these values has been checked against measurements.", "atoms_in_the_cell": {"Al": 4, "O": 52, "Si": 23}, "shows_crystalline_order": false, "formation_energy_ev_per_atom": -2.92, "r2scan_gap_ev": 5.118, "hse06_gap_ev": 6.234, "relaxation": {"converged": true, "steps": 7, "energy_change_ev": -0.079, "largest_force_left_ev_per_angstrom": 0.015}, "structure_from_the_learned_potential": {"cubic_cell_side_angstrom": 10.547, "positions_angstrom": {"Al": [[1.349, 2.713, 2.942], [5.227, 10.049, 1.66], [9.85, 4.196, 0.898], [1.652, 2.078, 6.045]], "O": [[5.202, 3.495, 7.931], [9.048, 8.43, 0.497], [8.734, 2.886, 0.647], [5.91, 2.861, 3.679], [1.111, 2.803, 7.519], [4.114, 7.859, 4.142], [9.753, 10.016, 4.652], [5.323, 5.511, 3.372], [8.112, 0.328, 10.463], [9.654, 4.169, 5.432], [2.867, 4.998, 10.425], [2.463, 7.467, 10.535], [7.619, 4.275, 7.249], [5.441, 8.545, 9.0], [3.048, 4.698, 7.229], [9.257, 2.068, 3.957], [3.789, 9.958, 5.86], [7.362, 0.479, 3.884], [10.006, 7.268, 8.887], [4.985, 6.467, 0.005], [7.458, 6.902, 9.699], [1.049, 6.311, 6.801], [3.302, 7.442, 6.564], [5.623, 1.2, 5.607], [5.333, 0.205, 0.063], [3.256, 6.239, 2.15], [3.397, 2.003, 6.76], [2.238, 3.022, 1.477], [10.481, 8.73, 6.789], [9.91, 4.597, 8.085], [1.236, 9.471, 1.088], [1.102, 0.475, 6.125], [4.943, 0.532, 3.02], [9.464, 5.801, 0.506], [5.734, 6.081, 7.972], [4.942, 0.362, 8.027], [3.046, 2.778, 9.308], [9.038, 6.492, 6.566], [3.811, 9.052, 1.557], [9.306, 10.368, 2.187], [7.827, 4.471, 3.675], [3.11, 9.803, 9.632], [6.834, 9.305, 1.754], [9.403, 2.087, 8.788], [5.804, 4.71, 5.633], [0.919, 1.026, 2.767], [10.337, 3.928, 2.672], [0.02, 1.029, 0.248], [1.682, 8.791, 4.85], [0.625, 3.652, 10.093], [1.727, 2.91, 4.574], [2.908, 5.66, 4.756]], "Si": [[3.599, 3.297, 7.858], [4.45, 0.688, 6.554], [2.275, 3.533, 10.526], [0.386, 0.182, 1.552], [6.226, 4.384, 4.096], [8.942, 0.504, 3.758], [4.729, 9.998, 9.345], [9.244, 3.698, 3.938], [5.928, 1.268, 4.013], [5.897, 7.014, 9.309], [3.447, 6.325, 0.546], [10.328, 7.222, 7.3], [0.001, 3.214, 8.548], [9.103, 1.598, 10.305], [9.025, 4.881, 6.761], [2.569, 5.982, 6.342], [0.497, 9.664, 5.599], [6.068, 4.676, 7.228], [3.231, 8.54, 5.339], [2.666, 9.005, 0.45], [3.914, 6.314, 3.619], [8.178, 9.662, 1.012], [9.013, 7.052, 10.158]]}}, "structure_relaxed_by_dft": {"cubic_cell_side_angstrom": 10.547, "positions_angstrom": {"Al": [[1.357, 2.734, 2.955], [5.243, 10.057, 1.644], [9.831, 4.199, 0.922], [1.639, 2.064, 6.044]], "O": [[5.19, 3.497, 7.94], [9.074, 8.439, 0.472], [8.764, 2.865, 0.658], [5.9, 2.852, 3.69], [1.121, 2.829, 7.512], [4.092, 7.846, 4.144], [9.746, 9.989, 4.628], [5.316, 5.5, 3.368], [8.138, 0.329, 10.44], [9.64, 4.15, 5.454], [2.888, 5.017, 10.41], [2.45, 7.466, 10.532], [7.6, 4.283, 7.247], [5.456, 8.557, 9.049], [3.052, 4.699, 7.226], [9.259, 2.062, 3.985], [3.766, 9.951, 5.859], [7.361, 0.478, 3.861], [10.033, 7.258, 8.886], [4.992, 6.486, 0.021], [7.475, 6.906, 9.673], [1.026, 6.292, 6.774], [3.28, 7.432, 6.567], [5.612, 1.185, 5.598], [5.33, 0.243, 0.061], [3.25, 6.227, 2.155], [3.389, 1.991, 6.762], [2.233, 3.055, 1.482], [10.453, 8.724, 6.781], [9.894, 4.595, 8.089], [1.276, 9.485, 1.123], [1.052, 0.477, 6.123], [4.938, 0.525, 3.018], [9.461, 5.8, 0.502], [5.716, 6.081, 7.991], [4.959, 0.345, 8.023], [3.038, 2.787, 9.314], [9.023, 6.484, 6.584], [3.867, 9.01, 1.494], [9.323, 10.398, 2.156], [7.815, 4.468, 3.712], [3.118, 9.804, 9.627], [6.85, 9.31, 1.711], [9.436, 2.09, 8.788], [5.765, 4.706, 5.642], [0.93, 1.049, 2.766], [10.327, 3.932, 2.695], [0.061, 1.023, 0.228], [1.672, 8.79, 4.862], [0.631, 3.663, 10.097], [1.738, 2.924, 4.588], [2.9, 5.643, 4.756]], "Si": [[3.587, 3.293, 7.862], [4.454, 0.669, 6.56], [2.284, 3.562, 10.53], [0.415, 0.197, 1.552], [6.207, 4.376, 4.111], [8.944, 0.496, 3.744], [4.735, 10.008, 9.363], [9.226, 3.685, 3.957], [5.925, 1.258, 4.004], [5.9, 7.025, 9.323], [3.46, 6.345, 0.552], [10.317, 7.211, 7.292], [0.019, 3.228, 8.554], [9.141, 1.587, 10.301], [9.01, 4.88, 6.77], [2.557, 5.978, 6.335], [0.483, 9.656, 5.592], [6.047, 4.686, 7.236], [3.215, 8.527, 5.343], [2.675, 9.002, 0.435], [3.907, 6.302, 3.624], [8.189, 9.67, 0.986], [9.021, 7.054, 10.146]]}}, "run_times": ["a learned potential's quench at 7 K/ps in LAMMPS, 4 melts to a run, 4 runs (398 to 400 atoms): 3,252 to 4,182 s each on 4 vCPUs (AMD EPYC).", "a learned potential's quench of 6 small cells in LAMMPS (79 atoms): 290 s on 4 vCPUs (AMD EPYC).", "r²SCAN relaxation, 6 runs (79 atoms): 15 to 55 s each on 16 vCPUs (AMD EPYC, Intel Xeon).", "r²SCAN single point, 6 runs (79 atoms): 5 to 8 s each on 16 vCPUs (AMD EPYC).", "HSE06 single point, 6 runs (79 atoms): 11 to 18 s each on 16 vCPUs (AMD EPYC)."]}